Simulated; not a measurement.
{"series": "Diffusion of Sn in place of Si, with one Si vacancy, along grain boundaries of TiSi2 (C54)", "what_changes": "the boundary", "about": "These values are gathered from the members' own records, and the series may have further members that aren't given here. A pair of members is compared in the methods that have both. The methods disagree on it if two put it in opposite orders, each by more than any stated margin, and it's otherwise too close to tell if one is within that margin. Signs are counted likewise. A percentage is null where the mean size is within the margin. Agreement between methods doesn't show that they're right.", "quantities": [{"quantity": "migration barrier in the easiest direction, in eV", "methods_and_checks": ["r²SCAN forms and saddles in the DFT code, from a learned potential's search, with the other methods as single points on those structures, scaled to their own lattices. They're at 0 K, with one defect in a small periodic cell. Each migration barrier counts from the lowest state in its own cell, so a boundary that binds the mover can have a higher one than the crystal and still carry more. A migration barrier leaves out the cost of forming the defect. Antisites weren't sought beside a guest, while one of the host's own defects stands for any small group that was found with that atom less or more. Too few measurements could be compared to pass or fail our migration barriers in conducting compounds. The mean error of r²SCAN was 1.56 eV for 3 loosely measured activation energies of guests in films of TiN (205% of their size, with all of ours too high). Such measurements disagree widely, and a film may have open gaps between its grains."], "members": [{"member": "(011) twin boundary", "r²SCAN": 1.66, "PBEsol": 1.75, "RPBE": 1.65}, {"member": "(131) twin boundary", "r²SCAN": 1.62, "PBEsol": 1.55, "RPBE": 1.46}, {"member": "(113) twin boundary", "r²SCAN": 1.67, "PBEsol": 1.8, "RPBE": 1.62}], "agreement": {"margin": 0.05, "all methods": {"on_each_member's_sign": {"agree": 3, "disagree": 0}, "on_each_pair's_order": {"agree": 0, "disagree": 0, "too_close_to_tell": 3}}, "PBEsol against r²SCAN": {"on_each_member's_sign": {"agree": 3, "disagree": 0}, "on_each_pair's_order": {"agree": 0, "disagree": 0, "too_close_to_tell": 3}, "mean_difference": 0.05, "mean_absolute_difference_as_percent_of_the_mean_size": 5.9, "mean_absolute_difference_in_changes_between_members_as_percent_of_their_mean_size": null}, "RPBE against r²SCAN": {"on_each_member's_sign": {"agree": 3, "disagree": 0}, "on_each_pair's_order": {"agree": 0, "disagree": 0, "too_close_to_tell": 3}, "mean_difference": -0.0733, "mean_absolute_difference_as_percent_of_the_mean_size": 4.4, "mean_absolute_difference_in_changes_between_members_as_percent_of_their_mean_size": null}}}, {"quantity": "segregation energy of the lowest state, in eV (negative where it's bound)", "methods_and_checks": ["r²SCAN forms and saddles in the DFT code, from a learned potential's search, with the other methods as single points on those structures, scaled to their own lattices. They're at 0 K, with one defect in a small periodic cell. Each migration barrier counts from the lowest state in its own cell, so a boundary that binds the mover can have a higher one than the crystal and still carry more. A migration barrier leaves out the cost of forming the defect. Antisites weren't sought beside a guest, while one of the host's own defects stands for any small group that was found with that atom less or more. Too few measurements could be compared to pass or fail our migration barriers in conducting compounds. The mean error of r²SCAN was 1.56 eV for 3 loosely measured activation energies of guests in films of TiN (205% of their size, with all of ours too high). Such measurements disagree widely, and a film may have open gaps between its grains. "], "members": [{"member": "(011) twin boundary", "r²SCAN": -0.98, "PBEsol": -1.12, "RPBE": -1.03}, {"member": "(131) twin boundary", "r²SCAN": -1.46, "PBEsol": -1.5, "RPBE": -1.32}, {"member": "(113) twin boundary", "r²SCAN": -2.71, "PBEsol": -2.69, "RPBE": -2.5}], "agreement": {"margin": 0.05, "all methods": {"on_each_member's_sign": {"agree": 3, "disagree": 0}, "on_each_pair's_order": {"agree": 3, "disagree": 0}}, "PBEsol against r²SCAN": {"on_each_member's_sign": {"agree": 3, "disagree": 0}, "on_each_pair's_order": {"agree": 3, "disagree": 0}, "mean_difference": -0.0533, "mean_absolute_difference_as_percent_of_the_mean_size": 3.9, "mean_absolute_difference_in_changes_between_members_as_percent_of_their_mean_size": 9.2}, "RPBE against r²SCAN": {"on_each_member's_sign": {"agree": 3, "disagree": 0}, "on_each_pair's_order": {"agree": 3, "disagree": 0}, "mean_difference": 0.1, "mean_absolute_difference_as_percent_of_the_mean_size": 7.8, "mean_absolute_difference_in_changes_between_members_as_percent_of_their_mean_size": 15.0}}}, {"quantity": "migration barrier in the easiest direction less the perfect crystal's, in eV", "methods_and_checks": ["r²SCAN forms and saddles in the DFT code, from a learned potential's search, with the other methods as single points on those structures, scaled to their own lattices. They're at 0 K, with one defect in a small periodic cell. Each migration barrier counts from the lowest state in its own cell, so a boundary that binds the mover can have a higher one than the crystal and still carry more. A migration barrier leaves out the cost of forming the defect. Antisites weren't sought beside a guest, while one of the host's own defects stands for any small group that was found with that atom less or more. Too few measurements could be compared to pass or fail our migration barriers in conducting compounds. The mean error of r²SCAN was 1.56 eV for 3 loosely measured activation energies of guests in films of TiN (205% of their size, with all of ours too high). Such measurements disagree widely, and a film may have open gaps between its grains."], "members": [{"member": "(011) twin boundary", "r²SCAN": 0.86, "PBEsol": 0.82, "RPBE": 0.82}, {"member": "(131) twin boundary", "r²SCAN": 0.83, "PBEsol": 0.62, "RPBE": 0.63}, {"member": "(113) twin boundary", "r²SCAN": 0.88, "PBEsol": 0.87, "RPBE": 0.79}], "agreement": {"margin": 0.05, "all methods": {"on_each_member's_sign": {"agree": 3, "disagree": 0}, "on_each_pair's_order": {"agree": 0, "disagree": 0, "too_close_to_tell": 3}}, "PBEsol against r²SCAN": {"on_each_member's_sign": {"agree": 3, "disagree": 0}, "on_each_pair's_order": {"agree": 0, "disagree": 0, "too_close_to_tell": 3}, "mean_difference": -0.0867, "mean_absolute_difference_as_percent_of_the_mean_size": 10.1, "mean_absolute_difference_in_changes_between_members_as_percent_of_their_mean_size": null}, "RPBE against r²SCAN": {"on_each_member's_sign": {"agree": 3, "disagree": 0}, "on_each_pair's_order": {"agree": 0, "disagree": 0, "too_close_to_tell": 3}, "mean_difference": -0.11, "mean_absolute_difference_as_percent_of_the_mean_size": 12.8, "mean_absolute_difference_in_changes_between_members_as_percent_of_their_mean_size": null}}}, {"quantity": "activation energy of that mover's dilute flux in the easiest direction less the perfect crystal's, in eV (with the segregation energy counted)", "methods_and_checks": ["r²SCAN forms and saddles in the DFT code, from a learned potential's search, with the other methods as single points on those structures, scaled to their own lattices. They're at 0 K, with one defect in a small periodic cell. Each migration barrier counts from the lowest state in its own cell, so a boundary that binds the mover can have a higher one than the crystal and still carry more. A migration barrier leaves out the cost of forming the defect. Antisites weren't sought beside a guest, while one of the host's own defects stands for any small group that was found with that atom less or more. Too few measurements could be compared to pass or fail our migration barriers in conducting compounds. The mean error of r²SCAN was 1.56 eV for 3 loosely measured activation energies of guests in films of TiN (205% of their size, with all of ours too high). Such measurements disagree widely, and a film may have open gaps between its grains. "], "members": [{"member": "(011) twin boundary", "r²SCAN": -0.12, "PBEsol": -0.3, "RPBE": -0.21}, {"member": "(131) twin boundary", "r²SCAN": -0.63, "PBEsol": -0.88, "RPBE": -0.69}, {"member": "(113) twin boundary", "r²SCAN": -1.83, "PBEsol": -1.81, "RPBE": -1.71}], "agreement": {"margin": 0.05, "all methods": {"on_each_member's_sign": {"agree": 3, "disagree": 0}, "on_each_pair's_order": {"agree": 3, "disagree": 0}}, "PBEsol against r²SCAN": {"on_each_member's_sign": {"agree": 3, "disagree": 0}, "on_each_pair's_order": {"agree": 3, "disagree": 0}, "mean_difference": -0.137, "mean_absolute_difference_as_percent_of_the_mean_size": 17.4, "mean_absolute_difference_in_changes_between_members_as_percent_of_their_mean_size": 15.8}, "RPBE against r²SCAN": {"on_each_member's_sign": {"agree": 3, "disagree": 0}, "on_each_pair's_order": {"agree": 3, "disagree": 0}, "mean_difference": -0.01, "mean_absolute_difference_as_percent_of_the_mean_size": 10.5, "mean_absolute_difference_in_changes_between_members_as_percent_of_their_mean_size": 12.3}}}]}